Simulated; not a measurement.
{"formula": "Ba2LaF7", "space_group": "P2_1/c", "property": "orbital make-up of the electronic states", "method": {"name": "r²SCAN, with Löwdin's projections of the states", "program": "our DFT code", "known_error": "In our tests on 61 crystals, our DFT code and VASP agreed within 0.05 eV on a centre and 1 point on a share nine times in ten, but another choice of orbitals often changes a share by 10 to 60% of itself, and typically moves a centre by 0.1 eV, or by 0.3 for an early metal's d and 0.7 for a metal's p."}, "notes": ["Our DFT code projects the states on free atoms' orbitals, made orthogonal by Löwdin's method, and our own script averages over energy, so counts and shares are approximate.", "A shell's centre is the mean energy of the middle 80% of its filled states, over all its element's atoms, and its marks are the means around their 10% and 90% points. Its count includes its share of the bonds, so a formally empty shell has one too.", "What a shell has below the lowest energy that is counted, as in the 2s bands of N, O and F, is left out, so its count can be short.", "Energies are from the valence-band top, and states are counted down to −12 eV, or −17 for Ba 5p. A shell may have gaps between its marks, so its centre is a mean and needn't be a level. Weight in a distant band can pull a mark far out, and the centre too.", "The shares of the highest filled and the lowest empty state are means over any states that are degenerate with them. Those within 0.3 eV can differ, since a flatter band nearby can outweigh that state.", "The rest of the states lies in shells that aren't named, such as most elements' outer s, or in no orbital, as between the atoms. Most metals' empty p shells aren't projected on, so their neighbours' counts and shares take in part of that weight.", "The empty d shell of Ba is projected on for the shares, and not for the counts.", "The d shells of Ba and La are wide enough to take in part of the neighbours' states, so their weight in the filled states can be too high.", "The f shell of La is empty in the free atom, so its count is mixed in from other states, and its weight in the filled states depends much on the projection.", "r²SCAN puts the empty f levels of La too low, so their share of the lowest empty states can be too high.", "These states are calculated without spin–orbit coupling, which would split Ba 5p.", "The remaining notes are on the crystal's structure and ground state.", "The gap of a halide in r²SCAN is typically 25 to 35% too narrow, by our tests."], "caution": "The crystal's structure or ground state is in some doubt; see the notes after the results.", "values": {"filled_shells": {"Ba 5p": {"electrons_per_atom": 5.9, "centre_eV": -8.27, "lower_mark_eV": -8.6, "upper_mark_eV": -6.7}, "La 5d": {"electrons_per_atom": 0.9, "centre_eV": -1.79, "lower_mark_eV": -2.6, "upper_mark_eV": -1.1}, "La 4f": {"electrons_per_atom": 0.2, "centre_eV": -1.1, "lower_mark_eV": -1.7, "upper_mark_eV": -0.5}, "F 2p": {"electrons_per_atom": 5.7, "centre_eV": -1.05, "lower_mark_eV": -2.0, "upper_mark_eV": -0.3}}, "shares_within_0.3_eV_of_the_valence_band_top_percent": {"F 2p": 96, "Ba 5d": 1, "the rest": 3}, "shares_within_0.3_eV_of_the_conduction_band_bottom_percent": {"La 4f": 96, "La 5d": 2, "F 2p": 1, "Ba 5d": 1, "the rest": 1}, "shares_of_the_highest_filled_state_percent": {"F 2p": 94, "the rest": 6}, "shares_of_the_lowest_empty_state_percent": {"La 4f": 84, "La 5d": 4, "Ba 5d": 2, "F 2p": 1, "the rest": 9}}, "structure": {"cell": {"a": 5.538, "b": 13.332, "c": 8.917, "beta": 90.87}, "sites": [["Ba", "4e", 0.248, 0.0817, 0.3697], ["Ba", "4e", 0.2404, 0.7365, 0.3908], ["La", "4e", 0.2723, 0.0908, 0.8565], ["F", "4e", 0.0155, 0.2628, 0.3598], ["F", "4e", 0.0102, 0.093, 0.63], ["F", "4e", 0.248, 0.5708, 0.2349], ["F", "4e", 0.2506, 0.1596, 0.1033], ["F", "4e", 0.2829, 0.546, 0.5548], ["F", "4e", 0.5053, 0.0933, 0.6267], ["F", "4e", 0.499, 0.7578, 0.1421]], "relaxed_in": "r²SCAN", "starting_structure": "a guess, made by putting other elements into another crystal's structure, and relaxing or resizing it with learned potentials"}, "ground_state": {"method": "r²SCAN", "program": "our DFT code", "energy_above_hull_meV_per_atom": 25, "magnetic_order": "none"}, "notes_on_the_results": {"notes": ["The highest energy at which Ba 5p holds most of the states is −7.90 eV, and the next band begins 5.55 eV above that.", "The remaining notes are on the crystal's structure and ground state.", "The crystal's relaxation moved far from the starting structure."]}, "run_times": {"this_property": ["Our DFT code, r²SCAN single point with density of states, 2 runs (40 atoms, 45 k-points, 350-point k-mesh for the density of states): 2.6 min each on 16 vCPUs (AMD EPYC).", "Of these, the runs added for the analysis of the shells (methods run: r²SCAN) used 41 vCPU-minutes.", "Of these, the runs added for the analysis of the band edges (methods run: r²SCAN) used 41 vCPU-minutes.", "A calculation may also rest on runs that weren't added for it."]}}